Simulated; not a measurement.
{"capacitor": "A film of tetragonal (P4₂/nmc) ZrO₂ (100), 8 cation planes thick, at the polar bulk's lattice, between Mo(110) electrodes", "model": "It's a periodic stack at 0 K, which starts as one domain with abrupt, coherent interfaces, though the search may move their outermost anions. One slab of the electrode joins the film's top to the next image's bottom, which shorts the capacitor. The cell's area is 80.0 Å², each plane has 6 of the film's cations, and the electrodes are strained onto it. Below, the bulk is a crystal that is held at the film's lattice in the plane, and relaxed across it. Unless a change is named, the film starts stoichiometric, with each face ending in half of a plane of O, one for each outermost cation. The face's indices are those of the fluorite's cube, and the fourfold axis lies in the plane, along the polar bulk's long axis. Polarisation is counted from the cubic fluorite's, with every O kept between its two planes of cations.", "method": "Plane-wave PAW DFT in VASP 6.6.1 at 520 eV, with 2 irreducible k-points, Gaussian smearing of 0.15 eV and no spin. For each face the learned potential PET-MAD proposed structures, from a basin-hopping search of the registry and the outermost atoms' places, at one orientation of the electrode. Where it found several low ones, they were ranked by three DFT steps each, in a film of 6 cation planes whose middle was held as in the bulk. The whole stack's atoms and its third cell vector were then relaxed in r²SCAN+rVV10, with PET-MAD proposing the steps. Every other method is a single point on that structure. A barrier is the distance from the Fermi level to the film's band edge, extrapolated to its outermost cations along the straight line of the electrostatic potential at its middle's atoms, whose slope is the field. In a polar (001) fluorite that line is fitted with a tail from each face, which falls to 31% a plane, so its field is the one that the middle would have without the faces' distortions. r²SCAN+rVV10's edges are those of a crystal that repeats the film's middle, on a Γ-centred mesh and without spin–orbit coupling. Each other method's edges are those, moved by its difference from r²SCAN+rVV10 in the bulk. r²SCAN+rVV10, PBEsol, LDA and RPBE, whose gaps are too small, are each self-consistent in the whole stack, as is TASK, whose gap is wider. The values with HSE06's edges keep r²SCAN+rVV10's potential and Fermi level in the stack. The polarisation is the Berry phase of the crystal that repeats the middle, and the displacement field adds the electrons' response to the film's field, by PBEsol's optical permittivity. A layer's offset is null where it lacks a fifth or more of the bulk's anions. A contact is a pair within 1.2 times the sum of its covalent radii, and isn't a bond where anions lie between two metals.", "known_errors": "These ideal interfaces miss our marks against measured ones, which are rough, oxidised and full of defects. Our 52 barriers with HSE06's edges are a mean of 0.6 eV (28%) off, counting three that we couldn't calculate as wholly wrong, and their changes between electrodes 0.47 eV (94%), with 71% of signs right. In GaN the Fermi level always came out too near the valence band, by up to 1.2 eV. In our own tests, HSE06 in the whole stack differed from its edges alone by a mean of 0.15 eV, and by up to 0.7 (25%). An electrode twice as thick moved two stacks' barriers by up to 0.07 eV (3%), and Quantum ESPRESSO matched VASP's PBEsol barriers to a mean of 0.01 eV (under 1%). These energies have no measured values to be checked against. Faces of nearly the same energy can have very different barriers, and the search can miss a lower one. Between HfO₂, Hf₀.₅Zr₀.₅O₂ and ZrO₂ on one electrode, beyond the usual shift between those films, 30% of the barriers differed by over 0.25 eV (14% of their mean), and the worst by 2.5 eV, which can reverse the change on switching. So such a difference may come from the face that was found, and not from the film or electrode.", "numerical_checks": "The relaxation took 8 DFT points, and left a largest force of 0.023 eV/Å. A single point with spin ended with no moment over 0.05 µB. A finer k-mesh moves PBEsol's barriers by up to 0.010 eV (0.3% of its gap), and the voltage across the film from 0.005 to 0.011 V.", "the_film's_bulk": {"lattice": "held at the film's in the plane", "atoms_in_its_cell": 12, "that_cell's_r²SCAN+rVV10_edges_A": [5.269, 5.059, 5.077], "angles_deg": [90.0, 90.0, 90.0], "gaps_eV": {"r²SCAN+rVV10": 4.65, "PBEsol": 4.06, "LDA": 4.02, "RPBE": 4.16, "TASK": 5.35, "HSE06": 5.77}, "the_polar_phase's_r²SCAN+rVV10_polarisation_across_the_film_uC_per_cm2": 54.3, "its_PBEsol_optical_permittivity": 5.43}, "the_electrodes": {"crystal": "bcc Mo", "face": "Mo(110)", "r²SCAN+rVV10_bulk_a_b_c_A": [3.14, 3.14, 3.14], "principal_strains_to_fit_the_film_percent": [3.0, 1.2], "atomic_planes": 5, "atoms_in_its_first_plane": {"Mo": 11}}, "against_the_polar_film": {"about": "Both capacitors have the same atoms and the polar bulk's lattice in the plane, and each has its own lowest interfaces.", "this_film": "It stays tetragonal.", "the_polar_film": "It stays polar, with 98% of the bulk's polarisation across its middle.", "energy_over_the_polar_capacitor_meV_per_formula_unit": {"r²SCAN+rVV10": 32.0, "PBEsol": 31.0, "LDA": 22.0, "RPBE": 51.0, "the_methods_agree_in_sign": "yes", "PBEsol_on_a_finer_k-mesh": 30.0}, "the_same_for_the_bulk_crystals_in_that_plane_meV_per_formula_unit": {"r²SCAN+rVV10": 33.0, "PBEsol": 36.0, "LDA": 33.0, "RPBE": 43.0}, "what_the_two_interfaces_and_the_field_add_to_that_difference_J_per_m2": {"r²SCAN+rVV10": -0.02, "PBEsol": -0.05, "LDA": -0.1, "RPBE": 0.08}}, "the_film": {"outcome": "It stays tetragonal.", "between_the_outermost_cation_planes_A": 17.63, "barriers_at_the_bottom_and_top_eV": {"HSE06's edges on r²SCAN+rVV10's line-up": {"for_electrons": [1.3, 1.31], "for_holes": [4.45, 4.45]}, "r²SCAN+rVV10": {"for_electrons": [0.88, 0.88], "for_holes": [3.75, 3.75]}, "PBEsol": {"for_electrons": [0.68, 0.68], "for_holes": [3.36, 3.36]}, "LDA": {"for_electrons": [0.63, 0.64], "for_holes": [3.37, 3.36]}, "RPBE": {"for_electrons": [0.72, 0.73], "for_holes": [3.41, 3.41]}, "TASK": {"for_electrons": [1.09, 1.09], "for_holes": [4.24, 4.24]}, "PBEsol_on_a_finer_k-mesh": {"for_electrons": [0.68, 0.69], "for_holes": [3.36, 3.35]}}, "upward_field_in_the_film_MV_per_cm": {"r²SCAN+rVV10": 0.0, "PBEsol": 0.0, "LDA": 0.0, "RPBE": 0.0, "TASK": 0.0}, "r²SCAN+rVV10_in_the_middle": {"upward_polarisation_of_its_structure_at_no_field_uC_per_cm2": 0.1, "upward_displacement_field_uC_per_cm2": 0.1, "strain_across_the_film_percent": 0.1}, "r²SCAN+rVV10_cation_planes_from_the_bottom": {"height_A": [0.0, 2.45, 5.0, 7.54, 10.08, 12.62, 15.18, 17.63], "cations'_offset_above_their_layer's_anions_A": [null, -0.01, 0.0, 0.0, 0.0, 0.0, 0.01, null], "that_offset_in_the_bulk_A": [0.0, 0.0, 0.0, 0.0, 0.0, 0.0, 0.0, 0.0], "states_at_the_Fermi_level_per_eV_and_cation": [0.18, 0.012, 0.00075, 7.4e-05, 7.6e-05, 0.00074, 0.011, 0.17], "cations'_mean_Bader_charge_e": [2.35, 2.67, 2.68, 2.68, 2.68, 2.68, 2.67, 2.34]}, "r²SCAN+rVV10_interfaces": {"bottom": {"outermost_cations_to_the_electrode's_first_plane_A": 2.66, "that_plane's_buckling_A": 0.29, "outermost_non-metals'_heights_beyond_those_cations_A": {"O": [0.96, 1.04, 1.07, 1.16, 1.27, 1.29]}, "contacts_from_the_film_to_the_electrode": [{"pair": "O–Mo", "per_nm2": 18.8, "shortest_and_mean_A": [2.09, 2.2]}, {"pair": "Zr–Mo", "per_nm2": 27.5, "shortest_and_mean_A": [2.72, 3.34]}], "Bader_charge_of_the_electrode's_nearer_half_e_per_nm2": 2.14, "outermost_non-metals'_mean_Bader_charges_e": {"O": -1.26}, "search": "PET-MAD relaxed 192 structures, and DFT tried 4. In J/m² over the chosen one they had 0.00, 0.01, 0.03, 0.09 in r²SCAN+rVV10, roughly, and 0.00, 0.02, 0.06, 0.11 on PET-MAD."}, "top": {"outermost_cations_to_the_electrode's_first_plane_A": 2.65, "that_plane's_buckling_A": 0.28, "outermost_non-metals'_heights_beyond_those_cations_A": {"O": [0.96, 1.05, 1.07, 1.14, 1.27, 1.3]}, "contacts_from_the_film_to_the_electrode": [{"pair": "O–Mo", "per_nm2": 18.8, "shortest_and_mean_A": [2.09, 2.2]}, {"pair": "Zr–Mo", "per_nm2": 27.5, "shortest_and_mean_A": [2.73, 3.34]}], "Bader_charge_of_the_electrode's_nearer_half_e_per_nm2": 2.13, "outermost_non-metals'_mean_Bader_charges_e": {"O": -1.26}, "search": "PET-MAD relaxed 192 structures, and DFT tried 4. In J/m² over the chosen one they had 0.00, 0.03, 0.05, 0.03 in r²SCAN+rVV10, roughly, and 0.00, 0.01, 0.05, 0.08 on PET-MAD."}}, "r²SCAN+rVV10_structure": {"formula": "O96Zr48Mo55", "cell_A": [[5.269, 0.0, 0.0], [0.0, 15.177, 0.0], [0.724, -4.138, 31.595]], "only_these_atoms_are_printed": "those from 0.7 Å inside the outermost cations' planes to 3.7 Å outside", "atoms_x_y_z_A": "Mo 3.66 3.00 -2.82; Mo 0.89 4.47 -2.80; Mo 4.14 0.46 -2.73; Mo 2.51 11.36 -2.69; Mo 0.02 9.96 -2.67; Mo 2.78 8.76 -2.64; Mo 1.21 1.73 -2.61; Mo 1.81 14.26 -2.61; Mo 0.27 7.15 -2.58; Mo 4.80 12.60 -2.54; Mo 3.40 5.86 -2.53; O 1.54 5.92 -1.29; O 1.02 8.60 -1.27; O 3.54 14.37 -1.16; O 3.54 4.25 -1.07; O 0.86 3.23 -1.04; O 0.78 13.37 -0.96; Zr 5.25 4.97 -0.05; Zr 2.65 12.74 -0.05; Zr 2.64 2.66 0.00; Zr 0.04 15.10 0.01; Zr 2.51 7.53 0.04; Zr 0.02 10.11 0.05; Zr 2.67 10.11 17.58; Zr 5.15 7.54 17.59; Zr 2.68 15.10 17.61; Zr 0.01 2.66 17.63; Zr 0.02 12.74 17.67; Zr 2.62 4.97 17.69; O 3.43 13.36 18.59; O 3.51 3.24 18.68; O 0.90 4.25 18.70; O 0.92 14.37 18.77; O 3.65 8.60 18.90; O 4.19 5.93 18.93; Mo 2.17 12.58 20.16; Mo 0.77 5.86 20.17; Mo 2.90 7.15 20.21; Mo 4.46 14.26 20.23; Mo 3.85 1.74 20.23; Mo 0.13 8.76 20.27; Mo 2.65 9.96 20.31; Mo 5.15 11.34 20.32; Mo 1.51 0.46 20.36; Mo 1.03 3.01 20.44; Mo 3.54 4.49 20.44"}}, "run_times": ["r²SCAN+rVV10 relaxation of the film's bulk crystal in VASP, 2 runs (12 atoms): 286 to 608 s each on 32 vCPUs (AMD EPYC).", "r²SCAN+rVV10, PBEsol, LDA, RPBE, TASK band edges of the film's bulk crystal in VASP, 2 runs (12 atoms): 91 to 92 s each on 32 vCPUs (AMD EPYC).", "HSE06 band edges of the film's bulk crystal in VASP, 2 runs (12 atoms): 2,387 to 3,294 s each on 32 vCPUs (AMD EPYC).", "r²SCAN+rVV10 Berry phases and PBEsol optical permittivity of the film's bulk crystal in VASP (12 atoms): 736 s on 32 vCPUs (AMD EPYC).", "r²SCAN+rVV10 relaxation of an electrode's bulk crystal in VASP (2 atoms): 164 s on 16 vCPUs (AMD EPYC).", "search for an interface's structure with the learned potential PET-MAD, 4 runs (127 atoms): 561 to 710 s each on 32 vCPUs (AMD EPYC, Intel Xeon).", "first relaxation of a capacitor with the learned potential PET-MAD, 16 runs (163 to 199 atoms): 13 to 83 s each on 8 vCPUs (AMD EPYC, Intel Xeon).", "r²SCAN+rVV10 relaxation of a capacitor in VASP, with steps from PET-MAD, 17 runs (163 to 199 atoms): 1,610 to 6,405 s each on 32 vCPUs (AMD EPYC, Intel Xeon).", "r²SCAN+rVV10 single point of a capacitor in VASP, with Bader charges by critic2, 2 runs (199 atoms): 1,140 to 1,236 s each on 32 vCPUs (AMD EPYC).", "PBEsol, LDA, RPBE single points of a capacitor in VASP, 2 runs (199 atoms): 1,389 to 1,703 s each on 32 vCPUs (AMD EPYC).", "PBEsol single point of a capacitor in VASP, 2 runs (199 atoms): 1,177 to 1,332 s each on 32 vCPUs (AMD EPYC, Intel Xeon).", "r²SCAN+rVV10 single point of a capacitor with spin in VASP, 2 runs (199 atoms): 2,459 to 3,375 s each on 32 vCPUs (AMD EPYC).", "TASK single point of a capacitor in VASP, 2 runs (199 atoms): 1,187 to 1,677 s each on 32 vCPUs (AMD EPYC, Intel Xeon).", "r²SCAN+rVV10 band edges and Berry phase of a crystal that repeats the film's middle in VASP, 2 runs (12 atoms): 81 to 98 s each on 32 vCPUs (AMD EPYC, Intel Xeon)."]}